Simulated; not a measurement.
{"formula": "GaVSe3", "space_group": "Pnma", "property": "Bader charges", "method": {"name": "r²SCAN, with Bader's analysis of the density", "program": "our DFT code", "known_error": "In our tests on over 100 crystals, our DFT code's and VASP's mean charges of an element differed by 0.01 e in the median, and by about 0.3 e at most, in perchlorates, where our DFT code's match a calculation with all the electrons."}, "notes": ["Sites are numbered by element in the order of the structure's list, and are given only where an element's atoms differ by 0.05 e or more.", "A Bader charge is not an oxidation state: in a salt it's usually smaller, and in an alloy it also counts how the atoms share the space.", "Our own script averages the atoms' charges, and gives any maximum of the density on a bond between two like atoms of a non-metal or metalloid to those atoms.", "The remaining notes are on the crystal's structure and ground state.", "r²SCAN can choose the wrong magnetic order, or give one to a crystal that really has none."], "caution": "The crystal's structure or ground state is in some doubt; see the notes after the results.", "structure": {"cell": {"a": 10.257, "b": 3.702, "c": 12.777}, "sites": [["Ga", "4c", 0.2307, 0.25, 0.2044], ["V", "4c", 0.4021, 0.25, 0.8866], ["Se", "4c", 0.2699, 0.25, 0.3896], ["Se", "4c", 0.4144, 0.25, 0.6792], ["Se", "4c", 0.4207, 0.25, 0.0922]], "relaxed_in": "r²SCAN", "starting_structure": "a guess, made by putting other elements into another crystal's structure, and relaxing or resizing it with learned potentials"}, "values": {"mean_charges_e": {"Ga": 1.06, "V": 1.42, "Se": -0.83}, "charges_of_unlike_sites_e": {"Se1": -0.81, "Se2": -0.77, "Se3": -0.9}, "mean_basin_volumes_Å3": {"Ga": 14.3, "V": 10.9, "Se": 31.5}}, "ground_state": {"method": "r²SCAN", "program": "our DFT code", "energy_above_hull_meV_per_atom": 18, "magnetic_order": "antiferromagnetic", "kind_of_order_is_decided_in_this_method": false}, "notes_on_the_results": {"notes": ["The remaining notes are on the crystal's structure and ground state.", "The magnetic order is undecided, since the lowest states are too close to rank with confidence.", "Calculated moments can open a gap as narrow as this crystal's in one that is really a metal, as r²SCAN's do in TaSe₂, though a real gap may also be wider."]}, "run_times": {"this_property": ["Our DFT code, r²SCAN single point with Bader charges (20 atoms, 180 k-points, spin-polarised): 1.9 min on 16 vCPUs (AMD EPYC)."]}}